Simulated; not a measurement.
{"reaction": "Ru(cymene)(chd) + CH3 → Ru(cyclo[CH2CHCHCHCHCH])(cymene) + CH4", "what": "Abstraction in the gas: CH3 takes H from C.", "abbreviations": {"cymene": "p-cymene, C10H14", "chd": "1,3-cyclohexadiene, C6H8"}, "about": "One reaction of two uncharged molecules in the gas. The first is a precursor for atomic layer or chemical vapour deposition, a fragment of one or the product of its earlier exchanges, and the other a co-reactant, etchant, by-product or radical that it may meet. Such reactions run where doses overlap, and are only analogues of those on a surface. The reaction was listed by rule, so the same pair may react faster in another way, and its molecules may never have been made. Each is taken as a monomer, though some, such as BH3 and many of Al's, dimerise. Formulas show which atoms are joined, and no multiple bonds.", "method": {"program": "PySCF 2.15.1, in Gaussian basis sets with density fitting. Elements beyond Kr have scalar-relativistic core potentials, and lighter ones no relativity.", "search": "The learned potential OrbMol-v2 searched each molecule's shapes, conformers and spins. It sought the path from random guesses with the bonds half made, and by drawing the free molecules together, and followed each saddle down on both sides. Isomers of one complex are taken to interconvert freely.", "structures": "The lowest few forms of each molecule and the lowest path's saddles were relaxed in ωB97X-D3(BJ), in def2-TZVP with def2-SVP on C and H. So were that path's intermediates, and the reactants' complex and the deepest one where the potential binds them by over 34 kJ/mol, in one whole spin. That functional also gave the harmonic vibrations (by finite differences), the dipoles, the Mayer bond orders and the Hirshfeld charges, whose free atoms are spherical, spin-restricted Hartree–Fock ones.", "energies": "Single points on those structures in def2-TZVPD, with no counterpoise correction. ωB97M-V is the main method, and each molecule has the spin that is lowest in it. Open shells are unrestricted, and so is a singlet saddle, pair's complex or molecule with a partly filled d shell, where ωB97X-D3(BJ) finds that lower. Those states were tested for stability only in that functional, from which the others start. The d⁰ molecules of Cr, Ru and Os were tested too, unless a doubt says otherwise, but are taken as open shells only where all four functionals prefer that by 8 kJ/mol or more, since exact exchange favours it. Other singlet molecules are restricted and untested. r²SCAN has no exact exchange, and usually puts barriers too low. Spin–orbit coupling is left out, but for the levels of free O, OH and halogen atoms, which are from separate first-order PBE0 runs in our DFT code.", "thermal_terms": "Ideal gases at 1 bar, of rigid rotors with unscaled harmonic vibrations, each in one conformer. The entropy of modes under about 100 cm⁻¹ is damped by Grimme's formula. All the methods share these terms.", "rates": "Transition-state theory from the free reactants over each saddle, with Eckart's tunnelling. That is in series with their meeting, as hard spheres 5 Å across, and with the products' parting, by detailed balance with such a meeting (or for a single product, with its falling apart at kT/h). They're forward rates, in the limit of high pressure, with any complex in a steady state. An error of 10 kJ/mol changes one eightfold at 300 °C. The shared entropies' error can be tenfold too, and isn't in the spread."}, "known_errors": ["Against measurements on small molecules, ωB97M-V missed three of our five marks. Its reaction enthalpies are off by 7 kJ/mol on average (8%) in 27 cases with no transition metal, which passed, and by 20 (24%) in 14 with one, which missed. Its 16 rates of abstraction are off threefold on average, which passed. Its 12 other rates are off twentyfold, and their changes between like cases by 106%, which missed. The worst are its only two of transition metals: Ti(NMe2)4 with NH3 is ten million times too slow, for no known reason, and Fe(CO)4 with H2, which changes spin, 20,000 times too fast. Its 20 activation energies are off by 7 kJ/mol (42%), which missed. In that order CCSD(T), which lacks that Ti case, is off by 6%, 16%, elevenfold, eightfold and 21%. Four more cases have no calculated rate. Nearly all the rates are of silanes and germanes, and none is of Mo, W, Ru, Rh or Ir, nor of an exchange between centres, a silylation, an addition to an oxo or a transfer of O.", "In 47 random cases with a rate, most of them small, a separate search from other random starts gave one over ten times higher in 1 (2%), by 300,000 times, and over ten times lower in 2.", "DFT refines only the potential's lowest saddle for a stage, unless that fails. "], "molecules": {"Ru(cymene)(chd)": {"spin": "singlet", "reacting_bonds": ["C–H 1.11 Å, order 0.93"], "charges_e": ["Ru +0.32", "C -0.08"], "dipole_D": 2.34, "symmetry_number": 1}, "CH3": {"spin": "doublet", "dipole_D": 0.0, "symmetry_number": 6}, "Ru(cyclo[CH2CHCHCHCHCH])(cymene)": {"spin": "doublet", "charges_e": ["Ru +0.29"], "dipole_D": 1.97, "symmetry_number": 1}, "CH4": {"spin": "singlet", "reacting_bonds": ["C–H 1.10 Å, order 1.00"], "dipole_D": 0.0, "symmetry_number": 12}}, "reaction_enthalpy_at_298_K_kJ_mol": {"ωB97M-V": -83.6, "PW6B95-D3(BJ)": -91.0, "PBE0-D3(BJ)": -78.0, "r²SCAN-D4": -76.1, "range": "14.9 kJ/mol, 18% of their mean size", "signs": "agree"}, "of_which_zero_point_kJ_mol": 3.2, "reaction_entropy_at_298_K_J_mol_K": 6.9, "ωB97M-V_reaction_free_energy_at_1_bar_kJ_mol": {"100 °C": -86.0, "200 °C": -86.3, "300 °C": -86.4, "400 °C": -86.5}, "paths": [{"whole_spin": "doublet", "tries": 224, "path": "The lowest found. A lower one may exist.", "stages": [{"saddle_between": "the reactants' complex and the products' complex, by descents on the potential, whose saddle is like this one", "imaginary_mode_cm-1": "1554i", "enthalpy_over_the_free_reactants_at_298_K_kJ_mol": {"ωB97M-V": 31.8, "PW6B95-D3(BJ)": 20.2, "PBE0-D3(BJ)": 17.4, "r²SCAN-D4": 16.3, "range": "15.5 kJ/mol, 72% of their mean size", "signs": "agree"}, "of_which_zero_point_kJ_mol": -2.9, "entropy_at_298_K_J_mol_K": -145.0, "parting": ["C–H 1.27 Å, order 0.56"], "forming": ["C–H 1.43 Å, order 0.48"], "charge_on_the_first_reactants_atoms_e": 0.05, "spin_on_them": 0.46, "structure_Å": "Ru 0.00 0.00 0.00; C -3.11 -1.16 -0.72; H -3.63 -0.27 -0.34; H -3.70 -1.57 -1.55; H -3.09 -1.92 0.08; C -1.71 -0.81 -1.17; C -1.39 0.50 -1.62; H -2.16 1.27 -1.63; C -0.07 0.81 -2.05; H 0.17 1.83 -2.38; C 0.97 -0.15 -1.98; C 2.38 0.24 -2.42; H 2.48 1.31 -2.19; C 2.51 0.05 -3.93; H 3.50 0.38 -4.28; H 2.39 -1.01 -4.20; H 1.74 0.63 -4.48; C 3.48 -0.50 -1.66; H 4.46 -0.08 -1.92; H 3.33 -0.43 -0.58; H 3.51 -1.57 -1.94; C 0.67 -1.46 -1.50; H 1.45 -2.21 -1.41; C -0.66 -1.77 -1.10; H -0.87 -2.75 -0.67; C -0.68 0.54 1.93; H -1.73 0.73 2.13; C 0.20 1.54 1.42; H -0.15 2.56 1.22; C 1.51 1.04 1.10; H 2.16 1.74 0.54; C 2.23 0.17 2.12; H 3.16 -0.23 1.68; H 2.54 0.77 2.99; C 1.31 -0.97 2.54; H 1.75 -2.03 1.99; H 1.35 -1.22 3.61; C -0.08 -0.78 2.00; H -0.78 -1.60 2.20; C 2.25 -3.18 1.30; H 2.95 -2.76 0.57; H 2.72 -3.81 2.07; H 1.36 -3.63 0.85"}], "lowest_complexes_found": [{"what": "the reactants' complex", "enthalpy_over_the_free_reactants_at_298_K_kJ_mol": {"ωB97M-V": -5.5, "PW6B95-D3(BJ)": -5.4, "PBE0-D3(BJ)": -5.6, "r²SCAN-D4": -4.0, "range": "1.6 kJ/mol, of values near zero", "signs": "agree"}, "entropy_at_298_K_J_mol_K": -104.5, "parting": ["C–H 1.10 Å, order 0.93"], "forming": ["C–H 3.05 Å, order 0.00"], "charge_on_the_first_reactants_atoms_e": -0.01, "spin_on_them": 0.03}]}], "rates": {"°C": [100, 200, 300, 400], "log10_rate_constant_cm3_per_molecule_and_s": {"ωB97M-V": [-17.8, -17.0, -16.3, -15.9], "PW6B95-D3(BJ)": [-16.2, -15.7, -15.3, -15.0], "PBE0-D3(BJ)": [-15.8, -15.4, -15.1, -14.8], "r²SCAN-D4": [-15.7, -15.3, -15.0, -14.7], "range": [2.1, 1.7, 1.3, 1.2]}, "ωB97M-V_log10_chance_per_collision": [-8.5, -7.8, -7.2, -6.8], "ωB97M-V_limited_at_300_°C_by": "a saddle", "ωB97M-V_tunnelling_factor_at_the_highest_saddle": [5.3, 2.7, 2.0, 1.6]}, "run_times": ["search over shapes, conformers and spins, with the learned potential OrbMol-v2, 2 runs (38 to 39 atoms): 340 to 375 s each on 16 vCPUs (AMD EPYC).", "ωB97X-D3(BJ) relaxations and vibrations, and single points in four functionals, in PySCF, 2 runs (38 to 39 atoms): 14,735 to 17,606 s each on 16 vCPUs (AMD EPYC).", "search over shapes, conformers and spins, with the learned potential OrbMol-v2, 2 runs (4 to 5 atoms): 9 to 13 s each on 4 vCPUs (AMD EPYC, Intel Xeon).", "ωB97X-D3(BJ) relaxations and vibrations, and single points in four functionals, in PySCF, 2 runs (4 to 5 atoms): 15 to 17 s each on 4 vCPUs (AMD EPYC).", "search for a reaction's path, with the learned potential OrbMol-v2 (43 atoms): 2,810 s on 16 vCPUs (AMD EPYC).", "ωB97X-D3(BJ) saddle search and vibrations, and single points in four functionals, in PySCF (43 atoms): 20,073 s on 16 vCPUs (AMD EPYC).", "ωB97X-D3(BJ) relaxation of a complex, its vibrations, and single points in four functionals, in PySCF (43 atoms): 28,287 s on 16 vCPUs (AMD EPYC).", "search for a reaction's path, with the learned potential OrbMol-v2 (43 atoms): 925 s on 32 vCPUs (Intel Xeon)."]}